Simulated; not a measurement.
{"property": "nucleation of a metal on a surface: a small cluster, flat against heaped", "metal": "Rh", "atoms": 6, "substrate": "α-cristobalite SiO₂(101) with 4.9 Si–CH₃ per nm²", "series": ["Rh clusters on α-cristobalite SiO₂(101) with 4.9 Si–CH₃ per nm², by the number of atoms", "Clusters of 6 atoms on α-cristobalite SiO₂(101) with 4.9 Si–CH₃ per nm², by the metal", "Clusters of 6 Rh atoms, by the substrate"], "slab": "The slab was cut from the bulk crystal, with two sheets of tetrahedra. Its lowest layers are held at the bulk's places, and their cut bonds are capped with H. Its top was annealed with the learned potential PET-MAD-S 1.6, and r²SCAN+rVV10 then chose among several forms. Its cell has 128 atoms.", "method": "Plane-wave PAW DFT, with a dipole correction, a 2×2 k-mesh and 0.03 eV of Gaussian smearing, from which the energies are extrapolated to none. r²SCAN+rVV10 (cutoff 570 eV) chose the structures. PBEsol (510 eV) and rev-vdW-DF2 (510 eV) relaxed those again wherever they give a value, with no wider search. All are on r²SCAN+rVV10's lattice. HSE06+D3(BJ) (510 eV) gives single points on r²SCAN+rVV10's structures. In the DFT code each final energy had a search for lower electronic states with collinear spins, which doesn't try every magnetic order. There is no spin–orbit, zero-point or thermal term, and no vibrations were calculated. The free atom is in each method's lowest state, which needn't be the real atom's.", "search": "The learned potentials PET-MAD-S v1.6.0 and PET-OMat-S v1.0.0 (with D3) and a third one relaxed 546 random, grown and altered starts, and any that split or came within 4.3 Å of its periodic image was dropped. r²SCAN+rVV10 at 450 eV on a 1×1 k-mesh shifted off Γ began to relax 16 of their low structures, and went on with 6, of which 3 had the full settings. A potential also chose some of the relaxations' steps, but every structure here ends on DFT's own forces (at most 0.06 eV/Å, or 0.08 in the other relaxed methods).", "definitions": "A cluster is heaped if an atom sits on top of others, or stands over 1.2 Å above one and clearly further from the slab, so an upright one counts. Any other is called flat, and can be tilted, puckered or even three-dimensional. Either may be a saddle. One under which a bond of the slab has parted counts apart, as reacted. Reactions, alloying and defects weren't searched for. But for their difference, the energies are of the lower of flat and heaped, and a positive binding is a gain.", "known_errors": "This method missed our own marks against measurements. In r²SCAN+rVV10, dimers' binding on metals had a median error of 47% (0.09 eV; always guessing the measured median gives 34%), too strong in 6 of 14, with the right sign in 10 of 11 changes over 0.1 eV. Lone atoms' binding, nearly all on metals, had a median error of 26% (0.53 eV; always guessing the measured median gives 15%), too strong in 21 of 26, with the right sign in 48 of 62 changes over 0.1 eV. Whether the flat cluster of six is the lower gave the observed wetting in 50 of 59 pairs, and wrongly said 'wets' in 9 and 'does not wet' in 0, while guessing that metals alone are wetted gets 50. No nitride, silica or passivated face was among these. A search of twice the effort from another seed, on 25 random pairs of this sort, ended over 0.1 eV lower for 8 of 129 structures and as much higher for 1 (by at most 1.2 eV, or 11% of that one's binding against free atoms). It found 6 forms that the first hadn't, and missed 3. With a denser mesh (and a metal one layer thicker) or a wider sheet, the binding per atom of 12 clusters of four against free atoms moved by at most 0.09 eV (2%). Heaped less flat moved by at most 0.11 eV (10% of its mean size), but for one case whose new search missed the lowest heap, by 2.0 eV.", "doubts": ["Some of these results are doubtful; see the notes after them."], "energies_eV": {"binding per atom, against lone adatoms": {"r²SCAN+rVV10": 1.56, "PBEsol": 1.44, "rev-vdW-DF2": 1.74, "HSE06+D3(BJ)": 1.27}, "binding of the last atom, against a lone adatom": {"r²SCAN+rVV10": 2.34, "PBEsol": 2.13, "rev-vdW-DF2": 2.38}, "energy per atom over the bulk metal": {"r²SCAN+rVV10": 2.67, "PBEsol": 2.78, "rev-vdW-DF2": 2.66}, "binding per atom, against free atoms": {"r²SCAN+rVV10": 3.12, "PBEsol": 3.89, "rev-vdW-DF2": 3.45, "HSE06+D3(BJ)": 2.55}, "binding against two clusters, of 4 and 2 atoms": {"r²SCAN+rVV10": 3.69, "PBEsol": 3.26, "rev-vdW-DF2": 3.64, "HSE06+D3(BJ)": 3.26}, "binding against two clusters, of 3 and 3 atoms": {"r²SCAN+rVV10": 4.69, "PBEsol": 4.92, "rev-vdW-DF2": 4.61}}, "agreement_on_the_sign": {"binding per atom, against lone adatoms": "all 4 methods agree"}, "forms_not_found": {"flat": "Of the flat structures that r²SCAN+rVV10 followed, 3 became heaped."}, "reacted_over_the_lowest_intact_in_r²SCAN+rVV10_eV": -0.32, "structures_in_r²SCAN+rVV10": {"surface_cell_ang": [[12.86, 0.0], [-2.05, 12.69]], "heaped": {"shape": "three-dimensional", "raised_atoms": 2, "distances_between_neighbours_ang": [2.48, 2.49, 2.5, 2.51, 2.52, 2.53, 2.53, 2.54, 2.54, 2.55, 2.56, 2.57], "each_atom's_nearest_in_the_slab_ang": ["H 2.01, H 2.26, C 2.50", "H 3.44", "H 1.95, H 2.20, C 2.48", "O 2.33, H 2.62", "H 2.97", "H 2.03, O 2.56, C 2.79"], "heights_over_the_clean_slab's_highest_atom_but_H_ang": [1.66, 2.7, 1.24, 0.2, 2.67, 0.14], "largest_move_of_a_slab_atom_but_H_ang": 0.35, "bader_charge_e": 0.11, "atoms'_Hirshfeld_moments_muB": [0.9, 1.1, 0.9, 1.1, 0.8, 1.0], "moment_of_the_cell_muB": 6.0, "highest_filled_and_lowest_empty_level_on_the_mesh_from_the_vacuum_eV": [-3.55, -3.14], "binding_within_the_cluster_lifted_off_and_frozen_eV": 17.01, "binding_of_that_frozen_cluster_to_the_slab_eV": 1.7, "distance_to_its_periodic_image_ang": 9.6, "atoms_from_its_middle_ang": ["Rh -0.39 -1.73 0.23", "Rh 1.24 -0.10 1.27", "Rh 0.35 1.74 -0.20", "Rh 1.25 -0.39 -1.24", "Rh -1.19 0.40 1.24", "Rh -1.25 0.08 -1.29"], "nearest_slab_atoms_ang": ["H 1.95 2.14 -1.24", "H 0.70 -3.08 -0.79", "H -3.17 -0.40 -0.83", "H 0.57 3.23 -1.80", "H -1.07 -3.46 -1.06", "O 1.40 -1.69 -3.17", "C 1.59 2.86 -2.03", "C -0.06 -3.50 -1.50", "O -2.32 1.48 -3.16", "C -4.03 -0.02 -1.44", "O -1.24 -1.78 -3.59", "O 2.45 0.66 -3.74", "Si -3.68 0.56 -3.15", "H 4.29 0.09 -1.79", "Si 0.06 -2.65 -3.14", "Si 2.33 -0.88 -4.23", "H 2.26 3.72 -1.98", "H -4.48 0.79 -0.85"]}, "reacted": {"shape": "three-dimensional", "distances_between_neighbours_ang": [2.36, 2.4, 2.4, 2.41, 2.42, 2.43, 2.46, 2.51, 2.64, 3.03, 3.19, 3.21, 3.28, 3.29], "each_atom's_nearest_in_the_slab_ang": ["O 2.38", "H 4.05", "O 2.33, O 2.46, O 2.63", "H 1.93, C 2.52", "H 1.90, C 2.44", "C 2.03, Si 2.21"], "heights_over_the_clean_slab's_highest_atom_but_H_ang": [0.5, 2.55, -0.61, 1.22, 1.12, 0.6], "slab_bonds_parted": {"C–Si": 1}, "largest_move_of_a_slab_atom_but_H_ang": 1.7, "bader_charge_e": -0.11, "atoms'_Hirshfeld_moments_muB": [0.3, 0.5, 0.2, 0.5, 0.2, 0.2], "moment_of_the_cell_muB": 2.0, "highest_filled_and_lowest_empty_level_on_the_mesh_from_the_vacuum_eV": [-3.74, -3.24], "distance_to_its_periodic_image_ang": 9.1, "atoms_from_its_middle_ang": ["Rh 1.38 -0.42 -0.40", "Rh 0.21 0.08 1.65", "Rh -0.45 0.74 -1.51", "Rh -1.73 -0.14 0.32", "Rh 0.81 1.94 0.22", "Rh -0.22 -2.21 -0.30"], "nearest_slab_atoms_ang": ["H 2.29 2.55 -0.78", "H -3.25 -0.56 -0.79", "C 0.84 -3.91 0.00", "H 0.82 3.60 -1.19", "Si 0.28 -2.04 -2.44", "O -2.09 1.97 -2.60", "H -3.69 1.13 -0.14", "O 1.74 -1.21 -2.61", "C 1.85 3.32 -1.49", "O -0.85 -1.02 -3.19", "H 0.08 -4.56 0.46", "C -3.84 0.40 -0.94", "H 1.61 -3.69 0.75", "O 0.28 2.14 -3.60", "H -2.75 -3.02 -0.92", "H 1.30 -4.43 -0.84", "H 4.24 0.26 -1.21", "Si -1.19 2.82 -3.68", "Si -3.47 1.07 -2.62", "H 2.47 4.21 -1.40", "Si 1.82 2.56 -3.18", "H -4.88 0.05 -0.88"]}}, "states_in_HSE06+D3(BJ)": {"heaped": {"moment_of_the_cell_muB": 8.0, "highest_filled_and_lowest_empty_level_on_the_mesh_from_the_vacuum_eV": [-3.85, -2.51]}, "clean slab": {"band_edges_from_the_vacuum_on_a_2x2_mesh_through_Gamma_eV": [-8.12, -0.72]}}, "lone_adatom": {"binding_against_the_free_atom_eV": {"r²SCAN+rVV10": 1.56, "PBEsol": 2.45, "rev-vdW-DF2": 1.71, "HSE06+D3(BJ)": 1.28}, "in_r²SCAN+rVV10": {"each_atom's_nearest_in_the_slab_ang": ["H 1.77, H 1.94, O 2.28, C 2.30, C 2.54"], "heights_over_the_clean_slab's_highest_atom_but_H_ang": [-0.85], "largest_move_of_a_slab_atom_but_H_ang": 0.21, "bader_charge_e": 0.11, "atoms'_Hirshfeld_moments_muB": [0.8], "moment_of_the_cell_muB": 1.0, "highest_filled_and_lowest_empty_level_on_the_mesh_from_the_vacuum_eV": [-3.98, -2.23]}}, "free_atom's_unpaired_electrons": {"r²SCAN+rVV10": 3.0, "PBEsol": 3.0, "rev-vdW-DF2": 3.0, "HSE06+D3(BJ)": 3.0}, "bulk_metal_cohesive_energy_eV": {"r²SCAN+rVV10": 5.79, "PBEsol": 6.67, "rev-vdW-DF2": 6.11}, "clean_slab_in_r²SCAN+rVV10": {"band_edges_from_the_vacuum_on_a_2x2_mesh_through_Gamma_eV": [-7.33, -0.64]}, "other_runs": "Those of the lone adatom, the clean slab and the other references are in this pair's record of two atoms, and each smaller cluster's in its own.", "notes_on_the_results": {"doubts": ["The lone adatom lies 0.8 Å below the slab's highest atom but H, and so in the surface or a hollow of it.", "The lone adatom is only metastable. A separate search found one that stretches or opens a bond of the surface, and is more strongly bound by 0.28 eV in PBEsol (10% of its binding), 0.40 eV in rev-vdW-DF2 (19% of its binding) and 0.54 eV in r²SCAN+rVV10 (26% of its binding).", "With 2, 3, 4, 5 and 6 Rh a reacted structure lies lower in r²SCAN+rVV10, so the intact ones that the energies use are only metastable."]}, "run_times": ["relaxations with a learned potential, and not DFT, 4 runs (134 atoms): 2 to 30 s each on one shared H100.", "search for a cluster's structures on the learned potential PET-MAD-S v1.6.0 (134 atoms): 1,727 s on 8 vCPUs (Intel Xeon).", "search for a cluster's structures on the learned potential PET-OMat-S v1.0.0 (134 atoms): 1,018 s on 8 vCPUs (Intel Xeon).", "r²SCAN+rVV10 points of a first look at a cluster (first steps chosen on PET-MAD-S v1.6.0, corrected to them), in the DFT code, 5 runs (134 atoms): 265 to 553 s each on 8 vCPUs (AMD EPYC, AMD EPYC 9755, Intel Xeon).", "r²SCAN+rVV10 points of a first look at a cluster (first steps chosen on PET-OMat-S v1.0.0, corrected to them), in the DFT code, 7 runs (134 atoms): 441 to 761 s each on 8 vCPUs (AMD EPYC 9755, Intel Xeon).", "r²SCAN+rVV10 points of a first look at a cluster, in the DFT code, 4 runs (134 atoms): 361 to 946 s each on 8 vCPUs (AMD EPYC 9755, Intel Xeon).", "r²SCAN+rVV10 points that relax a cluster (first steps chosen on PET-MAD-S v1.6.0, corrected to them), in the DFT code, 2 runs (134 atoms): 251 to 5,317 s each on 8 vCPUs (AMD EPYC 9755).", "r²SCAN+rVV10 points that relax a cluster (first steps chosen on PET-OMat-S v1.0.0, corrected to them), in the DFT code, 3 runs (134 atoms): 871 to 1,694 s each on 8 vCPUs (AMD EPYC 9755, Intel Xeon).", "r²SCAN+rVV10 points that relax a cluster, in the DFT code (134 atoms): 629 s on 8 vCPUs (Intel Xeon).", "r²SCAN+rVV10 points that relax a cluster, with the search for lower states (first steps chosen on PET-OMat-S v1.0.0, corrected to them), in the DFT code, 2 runs (134 atoms): 1,426 to 2,062 s each on 16 vCPUs (AMD EPYC, Intel Xeon 6975P-C).", "r²SCAN+rVV10 points that relax a cluster, with the search for lower states (first steps chosen on PET-MAD-S v1.6.0, corrected to them), in the DFT code (134 atoms): 870 s on 16 vCPUs (AMD EPYC).", "PBEsol points that relax a cluster, with the search for lower states (first steps chosen on PET-OMat-S v1.0.0, corrected to them), in the DFT code (134 atoms): 738 s on 16 vCPUs (AMD EPYC).", "rev-vdW-DF2 points that relax a cluster, with the search for lower states (first steps chosen on PET-OMat-S v1.0.0, corrected to them), in the DFT code (134 atoms): 934 s on 16 vCPUs (Intel Xeon 6975P-C).", "HSE06+D3(BJ) single point of a cluster on its slab, with the search for lower states, in the DFT code (134 atoms): 7,563 s on 32 vCPUs (AMD EPYC).", "r²SCAN+rVV10 single points of a cluster lifted off its slab, with the search for lower states, in the DFT code (6 atoms): 1,077 s on 8 vCPUs (Intel Xeon)."]}